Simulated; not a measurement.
{"reaction": "RhCl(PF3)2 + Si2H6 → RhH(PF3)2 + SiH3SiH2Cl", "what": "Exchange of ligands in the gas: Cl on Rh changes places with H on the Si of Si2H6.", "about": "One reaction of two uncharged molecules in the gas. The first is a precursor for atomic layer or chemical vapour deposition, a fragment of one or the product of its earlier exchanges, and the other a co-reactant, etchant, by-product or radical that it may meet. Such reactions run where doses overlap, and are only analogues of those on a surface. The reaction was listed by rule, so the same pair may react faster in another way, and its molecules may never have been made. Each is taken as a monomer, though some, such as BH3 and many of Al's, dimerise. Formulas show which atoms are joined, and no multiple bonds.", "method": {"program": "PySCF 2.15.1, in Gaussian basis sets with density fitting. Elements beyond Kr have scalar-relativistic core potentials, and lighter ones no relativity.", "search": "The learned potential OrbMol-v2 searched each molecule's shapes, conformers and spins. It sought the path from random guesses with the bonds half made, and by drawing the free molecules together, and followed each saddle down on both sides. Isomers of one complex are taken to interconvert freely.", "structures": "The lowest few forms of each molecule and the lowest path's saddles were relaxed in ωB97X-D3(BJ), in def2-TZVP with def2-SVP on C and H. So were that path's intermediates, and the reactants' complex and the deepest one where the potential binds them by over 34 kJ/mol, in one whole spin. That functional also gave the harmonic vibrations (by finite differences), the dipoles, the Mayer bond orders and the Hirshfeld charges, whose free atoms are spherical, spin-restricted Hartree–Fock ones.", "energies": "Single points on those structures in def2-TZVPD, with no counterpoise correction. ωB97M-V is the main method, and each molecule has the spin that is lowest in it. Open shells are unrestricted, and so is a singlet saddle, pair's complex or molecule with a partly filled d shell, where ωB97X-D3(BJ) finds that lower. Those states were tested for stability only in that functional, from which the others start. The d⁰ molecules of Cr, Ru and Os were tested too, unless a doubt says otherwise, but are taken as open shells only where all four functionals prefer that by 8 kJ/mol or more, since exact exchange favours it. Other singlet molecules are restricted and untested. r²SCAN has no exact exchange, and usually puts barriers too low. Spin–orbit coupling is left out, but for the levels of free O, OH and halogen atoms, which are from separate first-order PBE0 runs in our DFT code.", "CCSD(T)": "On restricted Hartree–Fock orbitals with a frozen core, in def2-TZVPP, plus MP2's change on going to def2-QZVPP. It isn't extrapolated to a complete basis. Transition metals' outer s and p shells, and the d shells of Ga to Br and In to I, are correlated in these valence bases with no counterpoise correction, which overbinds their saddles and complexes (by up to 26 kJ/mol, or 39%, in a few tests in MP2).", "thermal_terms": "Ideal gases at 1 bar, of rigid rotors with unscaled harmonic vibrations, each in one conformer. The entropy of modes under about 100 cm⁻¹ is damped by Grimme's formula. All the methods share these terms.", "rates": "Transition-state theory from the free reactants over each saddle, with Eckart's tunnelling. That is in series with their meeting, as hard spheres 5 Å across, and with the products' parting, by detailed balance with such a meeting (or for a single product, with its falling apart at kT/h). They're forward rates, in the limit of high pressure, with any complex in a steady state. An error of 10 kJ/mol changes one eightfold at 300 °C. The shared entropies' error can be tenfold too, and isn't in the spread."}, "known_errors": ["Against measurements on small molecules, ωB97M-V missed three of our five marks. Its reaction enthalpies are off by 7 kJ/mol on average (8%) in 27 cases with no transition metal, which passed, and by 20 (24%) in 14 with one, which missed. Its 16 rates of abstraction are off threefold on average, which passed. Its 12 other rates are off twentyfold, and their changes between like cases by 106%, which missed. The worst are its only two of transition metals: Ti(NMe2)4 with NH3 is ten million times too slow, for no known reason, and Fe(CO)4 with H2, which changes spin, 20,000 times too fast. Its 20 activation energies are off by 7 kJ/mol (42%), which missed. In that order CCSD(T), which lacks that Ti case, is off by 6%, 16%, elevenfold, eightfold and 21%. Four more cases have no calculated rate. Nearly all the rates are of silanes and germanes, and none is of Mo, W, Ru, Rh or Ir, nor of an exchange between centres, a silylation, an addition to an oxo or a transfer of O.", "In 47 random cases with a rate, most of them small, a separate search from other random starts gave one over ten times higher in 1 (2%), by 300,000 times, and over ten times lower in 2.", "DFT refines only the potential's lowest saddle for a stage, unless that fails. "], "molecules": {"RhCl(PF3)2": {"spin": "singlet", "reacting_bonds": ["Rh–Cl 2.26 Å, order 0.86"], "charges_e": ["Rh +0.13"], "dipole_D": 2.99, "symmetry_number": 1}, "Si2H6": {"spin": "singlet", "reacting_bonds": ["Si–H 1.49 Å, order 0.95"], "charges_e": ["Si +0.20"], "dipole_D": 0.0, "symmetry_number": 6}, "RhH(PF3)2": {"spin": "singlet", "reacting_bonds": ["Rh–H 1.63 Å, order 0.71"], "charges_e": ["Rh +0.07"], "dipole_D": 2.06, "symmetry_number": 1}, "SiH3SiH2Cl": {"spin": "singlet", "reacting_bonds": ["Si–Cl 2.06 Å, order 1.11"], "charges_e": ["Si +0.25"], "dipole_D": 1.44, "symmetry_number": 1}}, "reaction_enthalpy_at_298_K_kJ_mol": {"ωB97M-V": 5.1, "PW6B95-D3(BJ)": 10.9, "PBE0-D3(BJ)": 10.4, "r²SCAN-D4": 21.9, "CCSD(T)": 16.9, "range": "16.8 kJ/mol, 129% of their mean size", "signs": "agree"}, "of_which_zero_point_kJ_mol": -0.8, "reaction_entropy_at_298_K_J_mol_K": 20.6, "ωB97M-V_reaction_free_energy_at_1_bar_kJ_mol": {"100 °C": -2.8, "200 °C": -5.2, "300 °C": -7.8, "400 °C": -10.3}, "paths": [{"whole_spin": "singlet", "tries": 88, "path": "The lowest found. A lower one may exist.", "stages": [{"imaginary_mode_cm-1": "70i", "enthalpy_over_the_free_reactants_at_298_K_kJ_mol": {"ωB97M-V": -61.7, "PW6B95-D3(BJ)": -66.5, "PBE0-D3(BJ)": -69.5, "r²SCAN-D4": -66.8, "range": "7.8 kJ/mol, 12% of their mean size", "signs": "agree"}, "of_which_zero_point_kJ_mol": 4.8, "entropy_at_298_K_J_mol_K": -180.5, "parting": ["Rh–Cl 2.35 Å, order 0.58", "Si–H 2.71 Å, order 0.04"], "forming": ["Rh–H 1.59 Å, order 0.79", "Si–Cl 2.29 Å, order 0.67"], "other_bonds_between_the_two": ["Rh–Si 2.47 Å, order 0.56", "P–H 2.33 Å, order 0.12"], "charge_on_the_first_reactants_atoms_e": 0.08, "structure_Å": "Rh 0.00 0.00 0.00; Cl 2.26 -0.44 -0.47; F 0.03 -0.66 -3.22; P -0.74 -0.95 -1.90; F -2.19 -0.65 -2.40; F -0.79 -2.51 -2.00; F -3.08 0.98 0.02; P -1.80 0.72 0.88; F -2.44 -0.21 1.95; F -1.81 2.05 1.69; Si 1.57 1.69 -0.90; H 2.40 1.71 -2.13; H 2.27 2.41 0.18; H 0.48 0.68 1.36; Si -0.36 2.81 -1.63; H 0.10 4.04 -2.34; H -1.11 1.99 -2.61; H -1.27 3.23 -0.54"}], "lowest_complexes_found": [{"what": "the products' complex", "enthalpy_over_the_free_reactants_at_298_K_kJ_mol": {"ωB97M-V": -145.9, "PW6B95-D3(BJ)": -138.0, "PBE0-D3(BJ)": -154.8, "r²SCAN-D4": -151.3, "range": "16.8 kJ/mol, 11% of their mean size", "signs": "agree"}, "entropy_at_298_K_J_mol_K": -177.1, "parting": ["Rh–Cl 3.83 Å, order 0.02", "Si–H 2.72 Å, order 0.03"], "forming": ["Rh–H 1.59 Å, order 0.79", "Si–Cl 2.06 Å, order 1.12"], "other_bonds_between_the_two": ["Rh–Si 2.42 Å, order 0.57", "Rh–H 1.72 Å, order 0.42", "Rh–Si 2.50 Å, order 0.49", "Rh–H 1.76 Å, order 0.38"], "charge_on_the_first_reactants_atoms_e": 0.01}, {"what": "the reactants' complex", "enthalpy_over_the_free_reactants_at_298_K_kJ_mol": {"ωB97M-V": -95.4, "PW6B95-D3(BJ)": -97.1, "PBE0-D3(BJ)": -100.1, "r²SCAN-D4": -95.8, "range": "4.7 kJ/mol, 5% of their mean size", "signs": "agree"}, "entropy_at_298_K_J_mol_K": -165.3, "parting": ["Rh–Cl 2.33 Å, order 0.78", "Si–H 1.60 Å, order 0.60"], "forming": ["Rh–H 1.73 Å, order 0.36", "Si–Cl 3.28 Å, order 0.04"], "other_bonds_between_the_two": ["Rh–Si 2.53 Å, order 0.41", "Rh–Si 3.07 Å, order 0.13"], "charge_on_the_first_reactants_atoms_e": -0.02}]}], "rates": {"°C": [100, 200, 300, 400], "log10_rate_constant_cm3_per_molecule_and_s": {"ωB97M-V": [-9.7, -9.7, -10.1, -10.7], "PW6B95-D3(BJ)": [-10.1, -9.8, -9.9, -10.4], "PBE0-D3(BJ)": [-10.1, -9.8, -9.8, -10.2], "r²SCAN-D4": [-11.5, -10.8, -10.4, -10.5], "range": [1.8, 1.1, 0.6, 0.5]}, "ωB97M-V_log10_chance_per_collision": [-0.2, -0.2, -0.7, -1.4], "ωB97M-V_limited_at_300_°C_by": "a saddle", "ωB97M-V_tunnelling_factor_at_the_highest_saddle": [1.0, 1.0, 1.0, 1.0]}, "doubts": ["Some of these results are doubtful; see the notes after them."], "notes_on_the_results": {"doubts": ["Its highest saddle lies below the free reactants in electronic energy, where transition-state theory overstates the rate. No barrier was sought on the way into the complex before it.", "At 100 °C and 1 bar a complex's free energy in ωB97M-V is 77 kJ/mol under both the free reactants' and the products'. So once collisions have cooled it the pair can be held there, and the products may come far more slowly than this rate, which counts only free reactants."]}, "run_times": ["search over shapes, conformers and spins, with the learned potential OrbMol-v2, 4 runs (8 to 10 atoms): 12 to 21 s each on 4 vCPUs (Intel Xeon).", "ωB97X-D3(BJ) relaxations and vibrations, and single points in four functionals, in PySCF, 2 runs (10 atoms): 844 to 1,721 s each on 16 vCPUs (AMD EPYC).", "ωB97X-D3(BJ) relaxations and vibrations, and single points in four functionals, in PySCF, 2 runs (8 atoms): 60 to 114 s each on 4 vCPUs (AMD EPYC, Intel Xeon).", "search for a reaction's path, with the learned potential OrbMol-v2 (18 atoms): 693 s on 16 vCPUs (AMD EPYC).", "ωB97X-D3(BJ) saddle search and vibrations, and single points in four functionals, in PySCF (18 atoms): 1,838 s on 32 vCPUs (AMD EPYC).", "ωB97X-D3(BJ) relaxation of a complex, its vibrations, and single points in four functionals, in PySCF, 2 runs (18 atoms): 2,462 to 2,464 s each on 32 vCPUs (AMD EPYC).", "CCSD(T) in a triple-zeta basis, and MP2 in that and a quadruple-zeta one, in PySCF, 2 runs (10 atoms): 2,489 to 4,893 s each on 32 vCPUs (Intel Xeon).", "CCSD(T) in a triple-zeta basis, and MP2 in that and a quadruple-zeta one, in PySCF, 2 runs (8 atoms): 59 to 179 s each on 4 vCPUs (AMD EPYC)."]}